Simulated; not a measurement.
{"formula": "Ba5Sn2Sb6", "space_group": "Pbam", "property": "orbital make-up of the electronic states", "method": {"name": "r²SCAN+rVV10, with Löwdin's projections of the states", "program": "our DFT code", "known_error": "In our tests on 61 crystals, our DFT code and VASP agreed within 0.05 eV on a centre and 1 point on a share nine times in ten, but another choice of orbitals often changes a share by 10 to 60% of itself, and typically moves a centre by 0.1 eV, or by 0.3 for an early metal's d and 0.7 for a metal's p."}, "notes": ["Our DFT code projects the states on free atoms' orbitals, made orthogonal by Löwdin's method, and our own script averages over energy, so counts and shares are approximate.", "A shell's centre is the mean energy of the middle 80% of its filled states, over all its element's atoms, and its marks are the means around their 10% and 90% points. Its count includes its share of the bonds, so a formally empty shell has one too.", "Energies are from the valence-band top, and states are counted down to −17 eV. A shell may have gaps between its marks, so its centre is a mean and needn't be a level. Weight in a distant band can pull a mark far out, and the centre too.", "The shares of the highest filled and the lowest empty state are means over any states that are degenerate with them. Those within 0.3 eV can differ, since a flatter band nearby can outweigh that state.", "The rest of the states lies in shells that aren't named, such as most elements' outer s, or in no orbital, as between the atoms. Most metals' empty p shells aren't projected on, so their neighbours' counts and shares take in part of that weight.", "The empty d shell of Ba is projected on for the shares, and not for the counts.", "The d shell of Ba is wide enough to take in part of the neighbours' states, so its weight in the filled states can be too high.", "These states are calculated without spin–orbit coupling, which would split Ba 5p, Sb 5p and Sn 5p, and could mix or swap the make-up of the band edges."], "caution": "The crystal's structure or ground state is in some doubt; see the notes after the results.", "values": {"filled_shells": {"Ba 5p": {"electrons_per_atom": 6.0, "centre_eV": -13.63, "lower_mark_eV": -13.8, "upper_mark_eV": -13.3}, "Sn 5s": {"electrons_per_atom": 1.4, "centre_eV": -7.84, "lower_mark_eV": -10.2, "upper_mark_eV": -5.7}, "Sn 5p": {"electrons_per_atom": 2.5, "centre_eV": null, "lower_mark_eV": null, "upper_mark_eV": -1.9}, "Sb 5s": {"electrons_per_atom": 1.8, "centre_eV": -8.62, "lower_mark_eV": -10.1, "upper_mark_eV": -5.5}, "Sb 5p": {"electrons_per_atom": 4.3, "centre_eV": -1.69, "lower_mark_eV": -4.1, "upper_mark_eV": -0.6}}, "shares_within_0.3_eV_of_the_valence_band_top_percent": {"Sb 5p": 81, "Ba 5d": 13, "Sb 5s": 1, "Sn 5p": 1, "the rest": 4}, "shares_within_0.3_eV_of_the_conduction_band_bottom_percent": {"Sb 5p": 37, "Ba 5d": 23, "Sn 5s": 16, "Sn 5p": 13, "Sb 5s": 6, "the rest": 5}, "shares_of_the_highest_filled_state_percent": {"Sb 5p": 91, "Ba 5d": 6, "the rest": 3}, "shares_of_the_lowest_empty_state_percent": {"Sb 5p": 38, "Ba 5d": 27, "Sn 5s": 15, "Sb 5s": 7, "Sn 5p": 7, "the rest": 6}}, "structure": {"cell": {"a": 13.806, "b": 15.577, "c": 4.654}, "sites": [["Ba", "2a", 0, 0, 0], ["Ba", "4g", 0.1231, 0.2428, 0], ["Ba", "4g", 0.1297, 0.5687, 0], ["Sn", "4h", 0.216, 0.8968, 0.5], ["Sb", "4g", 0.1342, 0.8067, 0], ["Sb", "4h", 0.078, 0.4014, 0.5], ["Sb", "4h", 0.1728, 0.0759, 0.5]], "relaxed_in": "r²SCAN+rVV10", "starting_structure": "a guess, made by putting other elements into another crystal's structure, and relaxing or resizing it with learned potentials"}, "ground_state": {"method": "r²SCAN+rVV10", "program": "our DFT code", "energy_above_hull_meV_per_atom": 0, "magnetic_order": "none"}, "notes_on_the_results": {"notes": ["Part of Sn 5p lies far down, among the s bands, which pull its lower mark down to −8.9 eV, and can pull its centre too, which comes out at −3.64 eV, so neither is given as a value.", "The highest energy at which Ba 5p holds most of the states is −13.35 eV, and the next band begins 2.80 eV above that.", "The remaining notes are on the crystal's structure and ground state.", "In r²SCAN+rVV10, a gap as narrow as this crystal's is often half the real one, or less."]}, "run_times": {"this_property": ["Our DFT code, r²SCAN+rVV10 single point with density of states, 2 runs (26 atoms, 72 k-points, 192-point k-mesh for the density of states): 2.1 to 4.5 min each on 16 vCPUs.", "Of these, the runs added for the analysis of the shells (methods run: r²SCAN+rVV10) used 72 vCPU-minutes.", "Of these, the runs added for the analysis of the band edges (methods run: r²SCAN+rVV10) used 33 vCPU-minutes.", "A calculation may also rest on runs that weren't added for it."]}}